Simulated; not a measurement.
{"material": "Fm-3m RbI(100) on Cmcm MgTi₂O₅(110)", "family": "junctions of semiconductors and insulators", "design": {"substrate": "MgTi2O5", "film": "RbI", "fit": 1}, "method": "One abrupt interface between two stoichiometric slabs in vacuum, at 0 K, with the film strained to the substrate. Indices are on the axes of each space group's standard setting. Each crystal was relaxed beforehand in r²SCAN+rVV10 in VASP. The learned potential PET-MAD ranked its faces and endings, and with D3 chose the arrangement, and but for magnetic metals and some other magnets set the film's thinning and inner displacements and each slab's far face, which DFT holds as they are. r²SCAN+rVV10 in our DFT code (PAW, 480 eV, dipole correction) relaxed up to 6 Å on each side of the interface, and the same atoms of each slab alone, for up to three pairs of endings. The values are those of the pair with the highest work of separation less the cost of its two cuts, which is the potential's less what the bare slabs gain in DFT. Band edges are those of the unstrained bulk crystals in HSE06, plus any spin–orbit shift from r²SCAN in VASP, lined up by the atoms' potentials in each slab's middle, and followed to the interface along any field there.", "check_against_measurements": {"summary": "The valence offsets were compared with published measurements on 103 pairs, whatever face was measured, and the conduction offsets on 40, many of them derived from measured gaps. They were 0.91 and 0.93 eV off (root mean square). Half of the valence offsets were within 0.38 eV, but 19 missed by over 1 eV, and the worst by 3.9 eV. Sorted afterwards, those with a face that is said to be made neutral by a partly filled plane, or with a warning of a field, did no better than predicting no change, and those with a gap of over 6 eV were about 1.2 eV off. The work and the dipole are unchecked. About a fifth of the library was added after this comparison: most of its magnets, ordered alloys and semimetals, every crystal of over 24 atoms, and those with Pr, Nd or a noble gas.", "properties": {"valence offset": {"bar": "missed, with a mean error in a change of 0.92 eV, against a bar of 0.35 and 1.76 for predicting no change", "least_change_taken_as_resolved": "0.95 eV"}, "conduction offset": {"bar": "missed, with a mean error in a change of 0.70 eV, against a bar of 0.35 and 1.42 for predicting no change", "least_change_taken_as_resolved": "0.95 eV"}}}, "known_limit": "Our DFT code often warns that a k-mesh, which is shifted off Γ, lacks the crystal's symmetry. For 107 bulk crystals with that warning, the HSE06 gaps were within 0.1 eV of VASP's. Its effect on the slabs is untested.", "warnings": ["Nothing tests how far the two crystals would react in time, or whether this interface could be grown. Other faces, endings or oxygen contents can give very different values."], "substrate": {"formula": "MgTi2O5", "space_group": "Cmcm", "lattice_lengths_A": [3.732, 9.705, 9.969], "face": "(110)", "cells_in_the_ending": 1, "outer_planes_before_relaxing": "O₂, MgTi₂O at 0.5 Å, O₂ at 0.9 Å, O₂ at 1.3 Å", "on_the_relaxed_bare_face": "each element's outermost atom lies at a depth of 0.0 Å for O, 0.4 Å for Mg and 0.7 Å for Ti", "hse06_gap_eV": 4.45, "r2scan_rvv10_gap_without_spin_orbit_coupling_eV": 3.23, "spin_orbit_coupling_included": false, "bare_ionisation_energy_eV": 7.72, "bare_electron_affinity_eV": 3.27}, "film": {"formula": "RbI", "space_group": "Fm-3m", "lattice_lengths_A": [7.315, 7.315, 7.315], "face": "(100)", "cells_in_the_ending": 1, "outer_planes_before_relaxing": "RbI, RbI at 3.7 Å", "on_the_relaxed_bare_face": "each element's outermost atom lies at a depth of 0.0 Å for I and 0.0 Å for Rb", "note": "The lattice lengths are the unstrained crystal's, and the bare levels the strained film's.", "hse06_gap_eV": 4.61, "r2scan_rvv10_gap_without_spin_orbit_coupling_eV": 4.42, "spin_orbit_coupling_included": true, "bare_ionisation_energy_eV": 5.85, "bare_electron_affinity_eV": 1.24}, "fit": "2 cells of RbI(100) on 1 of MgTi₂O₅(110), with [011] along [1-10], in 51.8 Å² and 116 atoms; the film is strained by +0.5% and −3.6% in the plane and +0.4% along its normal", "values": {"valence_offset_eV": 1.38, "conduction_offset_eV": 1.54, "work_of_separation_J_per_m2": 0.47, "shortest_distance_across_A": 2.84, "interface_dipole_eV": -0.49, "alignment": "staggered (type II), with the lower conduction edge in MgTi₂O₅ and the higher valence edge in RbI"}, "standard_errors": {}, "definitions": {"valence_offset_eV": "The film's valence edge less the substrate's.", "conduction_offset_eV": "The film's conduction edge less the substrate's.", "work_of_separation_J_per_m2": "The energy to part the interface into two relaxed slabs, with the film still strained.", "shortest_distance_across_A": "The shortest distance between an atom of the substrate and one of the film.", "interface_dipole_eV": "How far joining raises the film's levels against the substrate's, from where a common vacuum level puts them."}, "search": ["the learned potential PET-MAD, with D3's dispersion, relaxed 32 placings, and has a work of separation of 0.50 J/m² for this one", "MgTi₂O₅ ends, before relaxing and in one cell of its face, in O₂, MgTi₂O at 0.5 Å, O₂ at 0.9 Å, O₂ at 1.3 Å", "RbI ends, before relaxing and in one cell of its face, in RbI, RbI at 3.7 Å"], "other_endings": [], "bonding": "shortest distance across 2.84 Å (Rb–O, the film's atom first); contacts within 1.17 times their covalent radii and 0.7 Å of both atoms' shortest: Rb–O 5.8 per nm² at 2.84–3.05 Å, I–Ti 3.9 per nm² at 3.13–3.14 Å, Rb–Mg 1.9 per nm² at 3.38 Å", "structure": {"cell_A": [[5.199, 0.0, 0.0], [0.0, 9.969, 0.0], [0.0, 0.0, 50.4]], "symbols": "O O O Mg Ti Ti O O O O Ti Ti Mg O O O O O O Mg Ti Ti O O O O Ti Ti Mg O O O O O O Mg Ti Ti O O O O Ti Ti Mg O O O O O O Mg Ti Ti O O O O Ti Ti Mg O O O O O O Mg Ti Ti O O O O Ti Ti Mg O O O O O O Mg Ti Ti O O O O Ti Ti Mg O O O Rb I Rb I Rb I Rb I Rb I Rb I Rb I Rb I Rb I Rb I", "substrate_atoms": 96, "positions_from_the_learned_potential_A": [[4.05, 9.41, 6.93], [4.04, 5.54, 6.94], [4.89, 2.49, 7.15], [4.97, 7.48, 7.33], [0.21, 4.3, 7.61], [0.21, 0.69, 7.61], [1.19, 8.85, 7.59], [1.19, 6.1, 7.59], [1.95, 1.11, 8.13], [1.95, 3.88, 8.13], [2.77, 5.63, 8.32], [2.77, 9.32, 8.32], [3.24, 2.49, 8.67], [3.5, 7.48, 8.71], [4.42, 0.7, 9.12], [4.42, 4.29, 9.12], [2.53, 9.38, 10.35], [2.53, 5.58, 10.35], [3.37, 2.49, 10.71], [3.56, 7.48, 10.74], [4.14, 4.32, 11.05], [4.14, 0.66, 11.05], [4.94, 8.84, 11.29], [4.94, 6.11, 11.29], [0.56, 1.13, 11.68], [0.56, 3.86, 11.68], [1.36, 5.65, 11.92], [1.36, 9.3, 11.92], [1.94, 2.49, 12.14], [2.13, 7.48, 12.21], [3.0, 0.62, 12.55], [3.0, 4.36, 12.55], [1.18, 9.35, 13.84], [1.18, 5.61, 13.84], [2.04, 2.49, 14.18], [2.24, 7.48, 14.25], [2.81, 4.32, 14.47], [2.81, 0.67, 14.47], [3.59, 8.84, 14.77], [3.59, 6.12, 14.77], [4.44, 1.13, 15.1], [4.44, 3.85, 15.1], [0.03, 5.65, 15.4], [0.03, 9.3, 15.4], [0.6, 2.49, 15.62], [0.79, 7.48, 15.69], [1.66, 0.62, 16.03], [1.66, 4.36, 16.03], [5.04, 9.35, 17.33], [5.04, 5.61, 17.33], [0.7, 2.49, 17.66], [0.9, 7.48, 17.73], [1.47, 4.32, 17.95], [1.47, 0.67, 17.95], [2.25, 8.84, 18.25], [2.25, 6.12, 18.25], [3.1, 1.13, 18.58], [3.1, 3.85, 18.58], [3.89, 5.65, 18.88], [3.89, 9.3, 18.88], [4.46, 2.49, 19.1], [4.65, 7.48, 19.18], [0.32, 0.62, 19.51], [0.32, 4.36, 19.51], [3.7, 9.35, 20.81], [3.7, 5.61, 20.81], [4.56, 2.49, 21.14], [4.76, 7.48, 21.22], [0.13, 4.32, 21.45], [0.13, 0.66, 21.45], [0.93, 8.83, 21.7], [0.93, 6.12, 21.7], [1.75, 1.12, 22.1], [1.75, 3.86, 22.1], [2.56, 5.66, 22.33], [2.56, 9.29, 22.33], [3.12, 2.49, 22.56], [3.35, 7.48, 22.67], [4.17, 0.55, 23.0], [4.17, 4.43, 23.0], [2.29, 9.26, 24.29], [2.3, 5.69, 24.29], [3.26, 2.49, 24.54], [3.46, 7.47, 24.71], [3.95, 4.33, 24.98], [3.95, 0.64, 24.98], [4.77, 8.84, 25.33], [4.77, 6.1, 25.34], [0.36, 1.13, 25.64], [0.36, 3.85, 25.63], [1.29, 5.64, 25.83], [1.29, 9.3, 25.83], [1.75, 2.49, 25.82], [1.88, 7.48, 26.24], [2.73, 0.67, 26.39], [2.73, 4.31, 26.39], [3.46, 2.44, 43.45], [0.86, 9.92, 43.47], [0.87, 9.93, 39.8], [3.45, 2.44, 39.79], [3.46, 2.44, 36.12], [0.86, 9.92, 36.12], [0.87, 9.92, 32.48], [3.46, 2.46, 32.42], [3.53, 2.49, 28.71], [0.8, 9.86, 28.9], [3.46, 7.43, 43.45], [0.86, 4.94, 43.47], [0.87, 4.94, 39.8], [3.45, 7.43, 39.79], [3.46, 7.42, 36.12], [0.86, 4.93, 36.12], [0.87, 4.97, 32.49], [3.46, 7.45, 32.44], [3.44, 7.47, 28.61], [0.8, 5.09, 28.9]], "relaxed_positions_A": [[4.05, 9.41, 6.93], [4.04, 5.54, 6.94], [4.89, 2.49, 7.15], [4.97, 7.48, 7.33], [0.21, 4.3, 7.61], [0.21, 0.69, 7.61], [1.19, 8.85, 7.59], [1.19, 6.1, 7.59], [1.95, 1.11, 8.13], [1.95, 3.88, 8.13], [2.77, 5.63, 8.32], [2.77, 9.32, 8.32], [3.24, 2.49, 8.67], [3.5, 7.48, 8.71], [4.42, 0.7, 9.12], [4.42, 4.29, 9.12], [2.53, 9.38, 10.35], [2.53, 5.58, 10.35], [3.37, 2.49, 10.71], [3.56, 7.48, 10.74], [4.14, 4.32, 11.05], [4.14, 0.66, 11.05], [4.94, 8.84, 11.29], [4.94, 6.11, 11.29], [0.56, 1.13, 11.68], [0.56, 3.86, 11.68], [1.36, 5.65, 11.92], [1.36, 9.3, 11.92], [1.94, 2.49, 12.14], [2.13, 7.48, 12.21], [3.0, 0.62, 12.55], [3.0, 4.36, 12.55], [1.18, 9.35, 13.84], [1.18, 5.61, 13.84], [2.04, 2.49, 14.18], [2.24, 7.48, 14.25], [2.81, 4.32, 14.47], [2.81, 0.67, 14.47], [3.59, 8.84, 14.77], [3.59, 6.12, 14.77], [4.44, 1.13, 15.1], [4.44, 3.85, 15.1], [0.03, 5.65, 15.4], [0.03, 9.3, 15.4], [0.6, 2.49, 15.62], [0.79, 7.48, 15.69], [1.66, 0.62, 16.03], [1.66, 4.36, 16.03], [5.04, 9.35, 17.33], [5.04, 5.61, 17.33], [0.7, 2.49, 17.66], [0.9, 7.48, 17.73], [1.47, 4.32, 17.95], [1.47, 0.67, 17.95], [2.25, 8.84, 18.25], [2.25, 6.12, 18.25], [3.1, 1.13, 18.58], [3.1, 3.85, 18.58], [3.89, 5.65, 18.88], [3.89, 9.3, 18.88], [4.46, 2.49, 19.1], [4.65, 7.48, 19.18], [0.32, 0.62, 19.51], [0.32, 4.36, 19.51], [3.7, 9.35, 20.81], [3.7, 5.61, 20.81], [4.56, 2.49, 21.14], [4.76, 7.48, 21.22], [0.12, 4.32, 21.46], [0.12, 0.66, 21.46], [0.93, 8.83, 21.7], [0.93, 6.12, 21.7], [1.75, 1.12, 22.11], [1.75, 3.86, 22.11], [2.56, 5.66, 22.34], [2.56, 9.29, 22.34], [3.12, 2.49, 22.57], [3.33, 7.48, 22.67], [4.17, 0.56, 23.0], [4.17, 4.42, 23.0], [2.3, 9.27, 24.29], [2.3, 5.68, 24.29], [3.26, 2.49, 24.55], [3.45, 7.48, 24.72], [3.96, 4.34, 24.98], [3.96, 0.65, 24.99], [4.77, 8.84, 25.32], [4.77, 6.11, 25.33], [0.37, 1.13, 25.63], [0.37, 3.85, 25.63], [1.28, 5.64, 25.84], [1.28, 9.31, 25.84], [1.76, 2.49, 25.83], [1.89, 7.48, 26.23], [2.74, 0.67, 26.39], [2.74, 4.32, 26.39], [3.46, 2.46, 43.42], [0.86, 9.93, 43.44], [0.87, 9.94, 39.77], [3.45, 2.46, 39.77], [3.46, 2.45, 36.1], [0.86, 9.93, 36.1], [0.86, 9.92, 32.47], [3.46, 2.46, 32.4], [3.53, 2.48, 28.71], [0.78, 9.85, 28.88], [3.46, 7.44, 43.42], [0.86, 4.95, 43.44], [0.87, 4.96, 39.77], [3.45, 7.44, 39.77], [3.46, 7.44, 36.1], [0.86, 4.95, 36.1], [0.86, 4.97, 32.47], [3.46, 7.45, 32.42], [3.43, 7.47, 28.61], [0.78, 5.09, 28.88]], "largest_force_eV_per_A": 0.044}, "run_times": ["structure search with the learned potential PET-MAD and D3 (116 atoms): 407 s on 16 vCPUs (AMD EPYC).", "r²SCAN+rVV10 potentials and edges of a bulk crystal in our DFT code, 2 runs (2 to 16 atoms): 3 to 15 s each on 16 vCPUs (AMD EPYC, Intel Xeon).", "HSE06 band edges of a bulk crystal in our DFT code, 2 runs (2 to 16 atoms): 5 to 21 s each on 16 vCPUs (AMD EPYC, Intel Xeon).", "r²SCAN+rVV10 relaxation of a slab in our DFT code, 3 runs (20 to 116 atoms): 21 to 193 s each on 16 vCPUs (Intel Xeon).", "r²SCAN+rVV10 single point of a slab in our DFT code, 3 runs (20 to 116 atoms): 18 to 93 s each on 16 vCPUs (Intel Xeon)."]}